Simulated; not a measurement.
{"film": "amorphous In–Ga–Zn oxide (In:Ga:Zn = 4:1:1)", "defect": "an oxygen vacancy", "series": "Oxygen vacancies in amorphous In–Ga–Zn oxide (In:Ga:Zn = 4:1:1), from site to site", "method": "Plane-wave PAW DFT in our DFT code, at the one k-point (¼, ¼, ¼) and at the film's own fixed lattice. r²SCAN found the structures, with the middle of a smooth cutoff at 330 eV in the searches and then at 540 eV. HSE06, DD-PBE0 and HISS are single points at those structures, at 510 eV. DD-PBE0 has 1/ε∞ = 0.257 of exact exchange, by the film's calculated ε∞, and HISS is a double range-separated hybrid. An even number of electrons was relaxed without spin, and then tested for a lower magnetic state in r²SCAN, but in the hybrids only at saddles with a narrow gap. \"HSE06, relaxed\" is no single point, but has each structure converged again in HSE06. At each charge DFT relaxed starting structures about the site, and for a full shell that stayed there a learned potential proposed more. The lowest form at the site was taken, which needn't be the lowest in the cell. Where hops were searched, it then settled, step by step, into any lower minimum that it reaches with its electrons kept, either over less than 0.2 eV or, if that minimum is no hop away, by a way no higher than its lowest hop. Values are for the settled form unless they say otherwise. A vacancy lies at that O site of the perfect film which is left over when all O are matched to those by the least movement, so it can move while trapped electrons stay on some of the same metals. An ionised one often settles at another site, and its main level then includes that move. Annealing, which wasn't done, would let an ionised one find lower sites and the glass close up further about it, and so raise its levels. A hop moves an O or H by over 1.5 Å to another site, or changes what an H is bonded to. It keeps any trapped electrons at every minimum and saddle on its way, and in r²SCAN has a barrier back of at least 0.15 eV. Its barrier is r²SCAN's highest saddle over the start, with no zero-point energy or correction for images. Where it has several, those within 0.1 eV of that one were tested too, and some lower ones, as where its prefactor is large. Its rate adds the waiting time over any of them that lengthens the wait by a quarter or more in some method. An untested one may still be the slowest. A rate is along that one way, and counts no time in any minimum but the start. A hop's end may fall further. A single hop may be undone, so these aren't the activation energies of diffusion. Climbing-image nudged elastic bands (NEBs) ran towards the likeliest neighbouring minima. A saddle was sought at each hump, and any that converged was relaxed down both sides, until saddles, or NEBs with no hump, joined the two ends, or a few rounds had run. The lowest hops found are given, with each sort of end in turn. Rates are from harmonic transition-state theory with quantum modes and no thermal expansion, times Skodje and Truhlar's tunnelling factor for a parabolic barrier. A prefactor is one saddle's rate divided by exp(−barrier/kT), so it includes the zero-point energy, which the barrier leaves out. Every method's rate has r²SCAN's prefactor, in which any other mode within 15 cm⁻¹ of zero counts as 15. The modes are the whole cell's, at the lower cutoff. Structures and charges are r²SCAN's. In, Ga and Zn count as bonded to O within 2.65, 2.35 and 2.5 Å, and to H within 2.45, 2.2 and 2.25. A bond to O is broken or made if it passes that by 0.15 Å on both sides. Coordinates are in Å from the O, the vacant site, the H or the middle of two H.", "film's_making": "The film is modelled by 7 cubic, periodic and stoichiometric cells of 174 atoms, with no surface and no hydrogen of their own. A learned potential cooled each from a melt, at 10 K/ps from 1,900 to 700 K, at no pressure. 1 more of this film's cells was dropped for beginning to crystallise. r²SCAN relaxed the cells to zero pressure, though a cube keeps a shear stress of about 1 GPa, and aged them: it put a vacancy (neutral, and +2) or a proton at each O, or a hydride beside each metal atom, relaxed, undid that and relaxed again, and kept any form that was over 0.04 eV lower with no O–O or metal–metal bond. A wider search can still find lower ones. A sputtered or ALD film isn't made so, and its structure may differ.", "known_errors": "At 34 sites r²SCAN's search was repeated with twice the effort and another seed. Of their 50 lowest barriers, 37 stayed within 0.05 eV. The rest moved by a median of 24%, and three several-fold, mostly as the defect began in another form. At the full cutoff and with opposite finite differences, 12 hops' r²SCAN prefactors moved by 0.08 of a decade (root mean square; 20%), but the harmonic approximation itself wasn't tested. Converged again in cells eight times as large, in r²SCAN at the lower cutoff, 61 barriers moved by 0.10 eV (root mean square; 12% of their mean), and most where the defect rearranges the film widely. Nine more had saddles whose filled level lay over r²SCAN's conduction edge or within 0.3 eV of it, and at least four of those ionised. Even with their electrons kept at the defect, the nine fell by 25% on average (17% in HSE06 at those structures), and two by over 75%. At the same structures, 31 r²SCAN barriers differed in VASP by 0.05 eV (root mean square; 6%). Against the RPA at the same structures, 36 barriers of defects with H were on average 12% lower in r²SCAN, and 7 to 8% in HSE06 and DD-PBE0, while HISS's scattered by 12%. For 24 of bare vacancies, the root mean square difference was 5% in HSE06 and DD-PBE0, 10% in r²SCAN and 14% in HISS. ", "lab_check": "We found no measured barrier or rate that is known to be this defect's, so these values are unchecked. Models of films' anneals and transistors' drift that were built on like calculations have missed their tests against measurements.", "cell": {"atoms": "In48 Ga12 Zn12 O102", "side_Å": 13.23, "film's_density_g/cm³": 6.37}, "site": "cell 2, site 130 (In3Zn), an O that was chosen at random, apart from its cell's others", "charges": [{"charge": "+2", "start": {"vacant_O_site_in_the_perfect_film": {"its_metals_(and_how_many_O_each_has)": "In at 2.14 Å (6 O), In at 2.14 Å (6 O), Zn at 2.16 Å (5 O), In at 2.19 Å (6 O)", "Bader_charge_e": -1.29, "electron's_potential_energy_over_the_mean_at_O_eV": 0.1}}, "search": "13 relaxations at neighbouring places, 14 NEBs and 17 saddles", "hops": [{"hop": "the vacancy moves", "saddles_on_the_way": 2, "film's_change": {"furthest_move": "O by 2.17 Å", "move_over_0.5_Å": "4 O, 1 Ga and 1 Zn", "bonds_broken": "1 In–O, 2 Ga–O and 1 Zn–O", "bonds_made": "3 In–O, 1 Ga–O and 1 Zn–O"}, "saddle": {"its_unstable_mode_moves_most": "O", "moving_O's_metals": "Zn at 2.01 Å (5 O), In at 2.06 Å (5 O), Ga at 2.29 Å (5 O)", "atoms_within_3.5_Å_of_the_moving_O_xyz": "O 0.00 0.00 0.00; Zn -0.11 -1.53 1.29; In 0.06 0.34 -2.03; Ga 1.85 1.25 0.50; O 1.09 2.11 -1.03; O 1.03 -2.63 0.03; O -0.58 -0.45 2.86; O 2.64 -0.20 1.46; Zn 2.67 -1.57 -0.05; O 1.07 2.40 1.71; O 0.53 -1.71 -2.71; O -2.05 -2.19 1.48; In -0.22 1.52 2.98; O -1.65 2.55 1.44; In -2.80 -1.80 -0.53; Ga 0.13 -3.10 -1.50; In -3.13 1.39 0.67", "imaginary_wavenumber_cm⁻¹": 143}, "end": {"metals_about_the_emptied_site": "InGaZn2"}, "end_over_the_start_eV": {"r²SCAN": -1.38, "HSE06": -1.3, "DD-PBE0": -1.3, "HISS": -1.26, "HSE06, relaxed": -1.32}, "barrier_eV": {"r²SCAN": 0.24, "HSE06": 0.34, "DD-PBE0": 0.35, "HISS": 0.49, "HSE06, relaxed": 0.31}, "barrier's_range_across_methods": {"eV": 0.25, "percent_of_their_mean": 72}, "zero-point_change_eV": -0.03, "other_saddles_that_slow_it": [{"over_r²SCAN's_highest_eV": {"r²SCAN": -0.06, "HSE06": -0.16, "DD-PBE0": -0.16, "HISS": -0.27}, "imaginary_wavenumber_cm⁻¹": 83, "zero-point_change_eV": -0.01, "prefactor_THz": {"100 °C": 5.3, "250 °C": 5.2, "400 °C": 5.2}}], "rates": {"100 °C": {"prefactor_THz": 32.0, "log10_of_the_rate_per_second": {"r²SCAN": 10.0, "HSE06": 8.8, "DD-PBE0": 8.8, "HISS": 6.9, "HSE06, relaxed": 9.3}, "range_in_decades": 3.1}, "250 °C": {"prefactor_THz": 28.0, "log10_of_the_rate_per_second": {"r²SCAN": 10.8, "HSE06": 10.1, "DD-PBE0": 10.0, "HISS": 8.8, "HSE06, relaxed": 10.4}, "range_in_decades": 2.0}, "400 °C": {"prefactor_THz": 27.0, "log10_of_the_rate_per_second": {"r²SCAN": 11.2, "HSE06": 10.7, "DD-PBE0": 10.7, "HISS": 9.8, "HSE06, relaxed": 11.0}, "range_in_decades": 1.4}}, "notes": ["Its rates count the other saddle given too, while the barrier and the prefactor beside them are those of r²SCAN's highest alone. A height over it is from single points at both saddles, as the search left them, with spin tested only at a narrow gap. Relaxed HSE06 takes HSE06's."]}, {"hop": "the vacancy moves", "saddles_on_the_way": 1, "film's_change": {"furthest_move": "O by 1.68 Å", "move_over_0.5_Å": "6 O and 1 In", "bonds_broken": "3 In–O", "bonds_made": "3 In–O and 1 Zn–O"}, "saddle": {"its_unstable_mode_moves_most": "O", "moving_O's_metals": "In at 2.18 Å (5 O), In at 2.38 Å (5 O), In at 2.61 Å (6 O)", "atoms_within_3.5_Å_of_the_moving_O_xyz": "O 0.00 0.00 0.00; In -0.59 -0.45 2.05; In 0.56 1.04 -2.07; In -2.01 -1.36 -0.96; In 1.81 1.57 1.18; O 1.66 -0.69 -2.31; In 2.48 -1.50 -0.57; O 1.57 2.44 -0.81; O -1.75 -2.09 1.33; O 0.88 0.70 2.91; O -0.61 -2.92 -1.06; O -2.29 0.69 2.28; O -0.97 2.48 -2.09; O -3.33 0.30 -0.63; Ga -3.02 1.44 0.78; In -0.35 3.42 -0.28; O 3.44 0.27 0.38", "imaginary_wavenumber_cm⁻¹": 140}, "end": {"metals_about_the_emptied_site": "In3Ga"}, "end_over_the_start_eV": {"r²SCAN": -0.38, "HSE06": -0.26, "DD-PBE0": -0.26, "HISS": -0.17, "HSE06, relaxed": -0.29}, "barrier_eV": {"r²SCAN": 0.24, "HSE06": 0.39, "DD-PBE0": 0.4, "HISS": 0.55, "HSE06, relaxed": 0.38}, "barrier's_range_across_methods": {"eV": 0.3, "percent_of_their_mean": 77}, "zero-point_change_eV": -0.06, "rates": {"100 °C": {"prefactor_THz": 100.0, "log10_of_the_rate_per_second": {"r²SCAN": 10.7, "HSE06": 8.7, "DD-PBE0": 8.6, "HISS": 6.6, "HSE06, relaxed": 8.9}, "range_in_decades": 4.1}, "250 °C": {"prefactor_THz": 84.0, "log10_of_the_rate_per_second": {"r²SCAN": 11.6, "HSE06": 10.2, "DD-PBE0": 10.1, "HISS": 8.6, "HSE06, relaxed": 10.2}, "range_in_decades": 2.9}, "400 °C": {"prefactor_THz": 77.0, "log10_of_the_rate_per_second": {"r²SCAN": 12.1, "HSE06": 11.0, "DD-PBE0": 10.9, "HISS": 9.8, "HSE06, relaxed": 11.0}, "range_in_decades": 2.3}}}, {"hop": "the vacancy moves", "saddles_on_the_way": 2, "film's_change": {"furthest_move": "O by 2.84 Å", "move_over_0.5_Å": "2 O and 1 Zn", "bonds_broken": "2 In–O, 1 Ga–O and 1 Zn–O", "bonds_made": "3 In–O and 2 Zn–O"}, "saddle": {"its_unstable_mode_moves_most": "O", "moving_O's_metals": "In at 2.06 Å (5 O), In at 2.15 Å (6 O), In at 2.50 Å (6 O)", "atoms_within_3.5_Å_of_the_moving_O_xyz": "O 0.00 0.00 0.00; In -0.63 -1.54 1.21; In 2.04 0.55 -0.36; In -2.27 0.76 -0.73; O -2.20 -0.06 1.48; O -1.23 2.47 0.04; In -1.01 1.60 2.12; O 1.28 1.55 -2.13; O 0.36 -3.13 0.28; O 2.63 -1.50 -1.11; O 2.99 0.04 1.57", "imaginary_wavenumber_cm⁻¹": 83}, "end": {"metals_about_the_emptied_site": "In3"}, "end_over_the_start_eV": {"r²SCAN": -0.17, "HSE06": -0.17, "DD-PBE0": -0.17, "HISS": -0.16, "HSE06, relaxed": -0.18}, "barrier_eV": {"r²SCAN": 0.55, "HSE06": 0.67, "DD-PBE0": 0.68, "HISS": 0.84, "HSE06, relaxed": 0.65}, "barrier's_range_across_methods": {"eV": 0.28, "percent_of_their_mean": 41}, "zero-point_change_eV": -0.04, "rates": {"100 °C": {"prefactor_THz": 14.0, "log10_of_the_rate_per_second": {"r²SCAN": 5.7, "HSE06": 4.0, "DD-PBE0": 3.9, "HISS": 1.9, "HSE06, relaxed": 4.4}, "range_in_decades": 3.8}, "250 °C": {"prefactor_THz": 12.0, "log10_of_the_rate_per_second": {"r²SCAN": 7.7, "HSE06": 6.6, "DD-PBE0": 6.5, "HISS": 5.0, "HSE06, relaxed": 6.8}, "range_in_decades": 2.7}, "400 °C": {"prefactor_THz": 11.0, "log10_of_the_rate_per_second": {"r²SCAN": 8.9, "HSE06": 8.0, "DD-PBE0": 8.0, "HISS": 6.8, "HSE06, relaxed": 8.2}, "range_in_decades": 2.1}}}]}, {"charge": "0", "start": {"vacant_O_site_in_the_perfect_film": {"its_metals_(and_how_many_O_each_has)": "In at 2.14 Å (6 O), In at 2.14 Å (6 O), Zn at 2.16 Å (5 O), In at 2.19 Å (6 O)", "Bader_charge_e": -1.29, "electron's_potential_energy_over_the_mean_at_O_eV": 0.1}, "trapped_electrons": {"of_the_highest_filled_level": "In with 5 O has 18% (and gains 0.55 e), In with 5 O has 10% (and gains 0.31 e), In with 5 O has 5% (and gains 0.17 e)", "closest_of_those_metals": "In–In at 3.27 Å, against 3.18 in the perfect film"}}, "search": "14 relaxations at neighbouring places, 14 NEBs and 15 saddles", "ionising": "It can give electrons to the conduction band. In r²SCAN the lowest such way found has its top 0.05 eV over the start. That is only an upper bound, and has no rate, since the band lies well over its true edge at this k-point. That way is lower than any hop that was found at this charge, so in r²SCAN it would probably ionise first.", "hops": [{"hop": "the vacancy moves", "saddles_on_the_way": 3, "film's_change": {"furthest_move": "O by 2.97 Å", "move_over_0.5_Å": "7 O, 1 Ga and 2 In", "bonds_broken": "4 In–O and 1 Zn–O", "bonds_made": "3 In–O, 1 Ga–O and 2 Zn–O"}, "saddle": {"its_unstable_mode_moves_most": "O", "moving_O's_metals": "In at 2.00 Å (5 O), In at 2.19 Å (5 O), In at 2.31 Å (4 O)", "atoms_within_3.5_Å_of_the_moving_O_xyz": "O 0.00 0.00 0.00; In 1.53 -1.28 -0.11; In 0.83 1.66 1.15; In -0.94 1.18 -1.75; O -2.39 0.73 0.05; O 2.64 0.51 0.70; O 0.26 2.73 -0.67; In -1.93 0.04 2.16; O -0.21 0.86 2.83; O -2.06 -2.45 -0.85; O 2.12 -1.77 1.87", "imaginary_wavenumber_cm⁻¹": 59}, "end": {"trapped_electrons": {"of_the_highest_filled_level": "In with 4 O has 31% (and gains 0.84 e), In with 5 O has 7% (and gains 0.16 e)", "closest_of_those_metals": "In–In at 3.08 Å, against 3.56 in the perfect film"}, "metals_about_the_emptied_site": "In3"}, "end_over_the_start_eV": {"r²SCAN": 0.46, "HSE06": 0.35, "DD-PBE0": 0.32, "HISS": 0.2, "HSE06, relaxed": 0.33}, "barrier_eV": {"r²SCAN": 0.87, "HSE06": 0.69, "DD-PBE0": 0.66, "HISS": 0.54, "HSE06, relaxed": 0.66}, "barrier's_range_across_methods": {"eV": 0.33, "percent_of_their_mean": 48}, "zero-point_change_eV": 0.04, "rates": {"100 °C": {"prefactor_THz": 0.91, "log10_of_the_rate_per_second": {"HSE06": 2.6, "DD-PBE0": 3.0, "HISS": 4.6, "HSE06, relaxed": 3.0}, "range_in_decades": 2.0}, "250 °C": {"prefactor_THz": 1.1, "log10_of_the_rate_per_second": {"HSE06": 5.4, "DD-PBE0": 5.7, "HISS": 6.8, "HSE06, relaxed": 5.7}, "range_in_decades": 1.4}, "400 °C": {"prefactor_THz": 1.3, "log10_of_the_rate_per_second": {"HSE06": 6.9, "DD-PBE0": 7.1, "HISS": 8.0, "HSE06, relaxed": 7.1}, "range_in_decades": 1.1}}, "notes": ["At the saddle, in r²SCAN, the highest filled level lies over the conduction edge or within 0.3 eV of it, so in a larger cell the band may take its electrons.", "At the end, in r²SCAN, the highest filled level lies over the conduction edge or within 0.3 eV of it, so in a larger cell the band may take its electrons."]}], "notes": ["At the start, in r²SCAN, the highest filled level lies over the conduction edge or within 0.3 eV of it, so in a larger cell the band may take its electrons."]}], "note_on_the_runs": "A run of rough relaxations has up to four, with the time of all and the steps of the longest.", "run_times": ["rough r²SCAN relaxations of a search, in our DFT code, 4 runs (173 atoms): 106 to 330 s each on 8 vCPUs (AMD EPYC).", "rough r²SCAN bands, with their saddles and descents, in our DFT code, 14 runs (173 atoms): 144 to 1,454 s each on 8 vCPUs (AMD EPYC, Intel Xeon).", "r²SCAN saddle search and single point, in our DFT code, 5 runs (173 atoms): 311 to 498 s each on 8 vCPUs (AMD EPYC, Intel Xeon).", "single points in HSE06, DD-PBE0, HISS, with the search for lower states, in our DFT code, 6 runs (173 atoms): 38 to 46 s each on one H200.", "HSE06 saddle search and single point, in our DFT code, 3 runs (173 atoms): 36 to 43 s each on one H200.", "r²SCAN relaxation and single point, in our DFT code, 4 runs (173 atoms): 232 to 326 s each on 8 vCPUs (AMD EPYC).", "HSE06 relaxation and single point, in our DFT code, 3 runs (173 atoms): 22 to 31 s each on one H200.", "the whole cell's rough r²SCAN force constants, by finite differences, in our DFT code, 4 runs (173 atoms): 222 to 251 s each on one H200.", "rough r²SCAN relaxations of a search, in our DFT code, 4 runs (173 atoms): 260 to 1,459 s each on 4 vCPUs (AMD EPYC, Intel Xeon).", "rough r²SCAN bands, with their saddles and descents, in our DFT code, 14 runs (173 atoms): 373 to 2,953 s each on 4 vCPUs (AMD EPYC, Intel Xeon).", "single points in HSE06, DD-PBE0, HISS, with the search for lower states, in our DFT code, 2 runs (173 atoms): 60 to 102 s each on one H100.", "HSE06 saddle search and single point, in our DFT code (173 atoms): 51 s on one H100.", "HSE06 relaxation and single point, in our DFT code (173 atoms): 46 s on one H100.", "the whole cell's rough r²SCAN force constants, by finite differences, in our DFT code, 3 runs (173 atoms): 213 to 276 s each on one H100.", "single points in r²SCAN, HSE06, DD-PBE0, HISS, with the search for lower states, in our DFT code, 2 runs (173 atoms): 44 to 47 s each on one H100."]}